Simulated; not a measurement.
{"formula": "CaLa3VO8", "space_group": "Cmcm", "property": "Bader charges", "method": {"name": "r²SCAN, with Bader's analysis of the density", "program": "our DFT code", "known_error": "In our tests on over 100 crystals, our DFT code's and VASP's mean charges of an element differed by 0.01 e in the median, and by about 0.3 e at most, in perchlorates, where our DFT code's match a calculation with all the electrons."}, "notes": ["Sites are numbered by element in the order of the structure's list, and are given only where an element's atoms differ by 0.05 e or more.", "A Bader charge is not an oxidation state: in a salt it's usually smaller, and in an alloy it also counts how the atoms share the space.", "Our own script averages the atoms' charges, and gives any maximum of the density on a bond between two like atoms of a non-metal or metalloid to those atoms.", "The remaining notes are on the crystal's structure and ground state.", "In our tests on thirteen oxides of pentavalent V, the gap in r²SCAN was from 13% narrower than the measured one to 30% wider, and more often wider."], "structure": {"cell": {"a": 5.937, "b": 18.088, "c": 7.614}, "sites": [["Ca", "4c", 0, 0.2139, 0.25], ["La", "4c", 0, 0.0158, 0.25], ["La", "8f", 0, 0.3954, 0.5136], ["V", "4c", 0, 0.8028, 0.25], ["O", "8e", 0.2573, 0, 0], ["O", "8f", 0, 0.2485, 0.5626], ["O", "8g", 0.2439, 0.8554, 0.25], ["O", "8g", 0.2453, 0.1221, 0.25]], "relaxed_in": "r²SCAN", "starting_structure": "a guess, made by putting other elements into another crystal's structure, and relaxing or resizing it with learned potentials"}, "values": {"mean_charges_e": {"Ca": 1.6, "La": 2.13, "V": 2.23, "O": -1.28}, "charges_of_unlike_sites_e": {"O1": -1.38, "O2": -1.14, "O3": -1.21, "O4": -1.38}, "mean_basin_volumes_Å3": {"Ca": 13.1, "La": 19.0, "V": 7.6, "O": 15.8}}, "ground_state": {"method": "r²SCAN", "program": "our DFT code", "energy_above_hull_meV_per_atom": 0, "magnetic_order": "none"}, "run_times": {"this_property": ["Our DFT code, r²SCAN single point with Bader charges (26 atoms, 120 k-points): 15 s on 16 vCPUs (AMD EPYC)."]}}